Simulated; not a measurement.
{"material": "Pm-3m SmRh(110) on Fm-3m PbS(110)", "family": "metals on semiconductors and insulators", "design": {"substrate": "PbS", "film": "SmRh", "fit": 1}, "method": "One abrupt interface between two stoichiometric slabs in vacuum, at 0 K, with the film strained to the substrate. Indices are on the axes of each space group's standard setting. Each crystal was relaxed beforehand in r²SCAN+rVV10 in VASP. The learned potential PET-MAD ranked its faces and endings, and with D3 chose the arrangement, and but for magnetic metals and some other magnets set the film's thinning and inner displacements and each slab's far face, which DFT holds as they are. r²SCAN+rVV10 in our DFT code (PAW, 480 eV, dipole correction) relaxed up to 6 Å on each side of the interface, and the same atoms of each slab alone, for up to three pairs of endings. The values are those of the pair with the highest work of separation less the cost of its two cuts, which is the potential's less what the bare slabs gain in DFT. Band edges are those of the unstrained bulk crystals in HSE06, plus any spin–orbit shift, lined up by the atoms' potentials in each slab's middle, and followed to the interface along any field there. The spin–orbit shifts of PbS are HSE06's own, on that build. They're how far the whole zone's edges move, against the mean potential, when the coupling is turned on.", "check_against_measurements": {"summary": "The barriers were compared with published measurements on 249 pairs, whatever face was measured and with a pair's two barriers related by its measured gap, and were 0.45 eV off for electrons and 0.53 for holes (root mean square), with the largest misses on wide gaps. Their differences between two substrates under one metal beat predicting none, though for electrons only narrowly without the gaps of over 5 eV, but those between two metals on one substrate didn't: they were 0.44 eV off against 0.38, though 70% of those measured at 0.2 eV or more had the right sign. The works were compared with those of 62 pairs, mostly from liquid drops on ceramics or glass and then raised by 28% (the median by which the solid metals' calculated surface energies exceed their liquids' measured surface tensions), and were 0.76 J/m² too high on average, most of all on nitrides, SiC and diamond, and their differences were worse than predicting none (1.04 against 0.54 J/m²). The dipole is unchecked. Where two metals' barriers were calculated to differ by 0.65 eV or more, the measured difference was typically a third of that, so a ranking of metals is the calculation's, and may not hold in real contacts. The 25 electron barriers that were calculated at 0.6 eV or less, with 1.5 eV or more for holes, were 0.5 eV too low on average. About a fifth of the library was added after this comparison: most of its magnets, ordered alloys and semimetals, every crystal of over 24 atoms, and those with Pr, Nd or a noble gas. Eleven electron barriers with those metals, seven of them Cr's, were then 0.77 eV off, or 0.43 without Cr on BN, which was 2.2 eV too low. Three more were stopped unfinished.", "properties": {"electron barrier": {"bar": "missed, with an error in a change of substrate of 0.63 eV, against a bar of 0.40 and 1.31 for predicting no change", "least_change_taken_as_resolved": "0.65 eV"}, "hole barrier": {"bar": "missed, with an error in a change of substrate of 0.80 eV, against a bar of 0.40 and 1.71 for predicting no change", "least_change_taken_as_resolved": "0.8 eV"}}, "failed": {"a barrier's change between two metals on one substrate": "an error of 0.44 eV, against a bar of 0.40 and 0.38 for predicting no change", "work of separation": "an error in a change of 1.04 J/m², against a bar of 0.45 and 0.54 for predicting no change"}}, "known_limit": "Against measurements of liquid metals on crystals with a gap, this method's works of separation did worse than predicting no change. They are those of ideal, clean faces, and can be many times the measured ones, above all on diamond, SiC and nitrides. Where our DFT code holds a lanthanide's 4f shell in the core, it uses pslibrary's PAW files with an added f projector. That projector was set by agreement with VASP, so a repeat in VASP isn't wholly independent. Our DFT code often warns that a k-mesh, which is shifted off Γ, lacks the crystal's symmetry. For 107 bulk crystals with that warning, the HSE06 gaps were within 0.1 eV of VASP's. Its effect on the slabs is untested.", "warnings": ["The 4f electrons of Sm are held in the core, as for a trivalent atom, by pslibrary's PAW files with an added f projector that was set by agreement with VASP.", "Nothing tests how far the two crystals would react in time, or whether this interface could be grown. Other faces, endings or oxygen contents can give very different values."], "caution": "Some of these results are doubtful; see the notes after them.", "substrate": {"formula": "PbS", "space_group": "Fm-3m", "lattice_lengths_A": [5.944, 5.944, 5.944], "face": "(110)", "cells_in_the_ending": 1, "outer_planes_before_relaxing": "PbS, PbS at 2.1 Å", "on_the_relaxed_bare_face": "each element's outermost atom lies at a depth of 0.0 Å for Pb and 0.1 Å for S", "hse06_gap_eV": 0.3, "r2scan_rvv10_gap_without_spin_orbit_coupling_eV": 0.59, "spin_orbit_coupling_included": true, "bare_ionisation_energy_eV": 4.58, "bare_electron_affinity_eV": 4.27}, "film": {"formula": "SmRh", "space_group": "Pm-3m", "lattice_lengths_A": [3.468, 3.468, 3.468], "face": "(110)", "cells_in_the_ending": 1, "outer_planes_before_relaxing": "SmRh, SmRh at 2.5 Å", "on_the_relaxed_bare_face": "each element's outermost atom lies at a depth of 0.0 Å for Sm and 0.3 Å for Rh", "note": "The lattice lengths are the unstrained crystal's, and the bare levels the strained film's.", "bare_work_function_eV": 3.48}, "fit": "3 cells of SmRh(110) on 2 of PbS(110), with [1-11] along [001], in 50.0 Å² and 74 atoms; the film is strained by −1.0% and −1.0% in the plane and +1.2% along its normal", "values": {"electron_barrier_eV": null, "hole_barrier_eV": null, "work_of_separation_J_per_m2": 1.78, "shortest_distance_across_A": 2.45, "interface_dipole_eV": null}, "standard_errors": {"electron_barrier_eV": null, "hole_barrier_eV": null, "interface_dipole_eV": null}, "definitions": {"electron_barrier_eV": "The substrate's conduction edge less the Fermi level.", "hole_barrier_eV": "The Fermi level less the substrate's valence edge.", "work_of_separation_J_per_m2": "The energy to part the interface into two relaxed slabs, with the film still strained.", "shortest_distance_across_A": "The shortest distance between an atom of the substrate and one of the film.", "interface_dipole_eV": "How far joining raises the film's levels against the substrate's, from where a common vacuum level puts them.", "standard_errors": "Rough allowances for tied endings, a field in a slab, charge in r²SCAN's bands or a semimetal's gap on the k-mesh. They aren't statistical, and leave out the method's own error."}, "search": ["the learned potential PET-MAD, with D3's dispersion, relaxed 32 placings, and has a work of separation of 1.89 J/m² for this one", "PbS ends, before relaxing and in one cell of its face, in PbS, PbS at 2.1 Å", "SmRh ends, before relaxing and in one cell of its face, in SmRh, SmRh at 2.5 Å", "the potential has no spin, and was given Y in place of Sm"], "other_endings": [], "bonding": "shortest distance across 2.45 Å (Rh–S, the film's atom first); contacts within 1.17 times their covalent radii and 0.7 Å of both atoms' shortest: Rh–S 4.0 per nm² at 2.45–2.49 Å, Sm–S 8.0 per nm² at 2.76–2.80 Å, Rh–Pb 6.0 per nm² at 2.82–3.16 Å, Sm–Pb 4.0 per nm² at 3.09–3.11 Å", "structure": {"cell_A": [[0.0, 5.944, 0.0], [-8.407, 0.0, 0.0], [0.0, 0.0, 46.08]], "symbols": "Pb S Pb S Pb S Pb S Pb S Pb S Pb S Pb S Pb S Pb S Pb S Pb S Pb S Pb S Pb S Pb S Pb S Pb S Pb S Pb S Pb S Pb S Sm Rh Sm Rh Sm Rh Sm Rh Sm Rh Sm Rh Sm Rh Sm Rh Sm Rh Sm Rh Sm Rh Sm Rh Sm Rh Sm Rh Sm Rh", "substrate_atoms": 44, "positions_from_the_learned_potential_A": [[-4.2, 0.22, 6.6], [-4.21, 2.88, 6.67], [-2.1, 3.02, 8.51], [-2.1, 0.03, 8.44], [-4.2, 0.08, 10.82], [-4.2, 2.87, 10.84], [-2.1, 2.97, 12.84], [-2.1, 0.0, 12.84], [-4.2, 0.0, 14.94], [-4.2, 2.97, 14.94], [-2.1, 2.97, 17.04], [-2.1, 0.0, 17.04], [-4.2, 0.0, 19.14], [-4.2, 2.97, 19.14], [-2.1, 2.97, 21.24], [-2.1, 0.0, 21.24], [-4.15, 5.93, 23.39], [-4.18, 2.94, 23.5], [-2.1, 3.18, 25.66], [-2.14, 5.87, 25.36], [-4.68, 0.35, 27.53], [-4.27, 3.64, 27.99], [-8.41, 0.22, 6.6], [-0.0, 2.88, 6.67], [-6.31, 3.02, 8.51], [-6.3, 0.03, 8.44], [-0.0, 0.08, 10.82], [-8.4, 2.87, 10.84], [-6.3, 2.97, 12.84], [-6.3, 0.0, 12.84], [0.0, 0.0, 14.94], [0.0, 2.97, 14.94], [-6.3, 2.97, 17.04], [-6.3, 0.0, 17.04], [0.0, 0.0, 19.14], [0.0, 2.97, 19.14], [-6.3, 2.97, 21.24], [-6.3, 0.0, 21.24], [-0.11, 0.01, 23.41], [-0.04, 2.97, 23.52], [-6.31, 3.05, 25.34], [-6.31, 5.77, 25.32], [-7.99, 1.16, 27.61], [-0.18, 3.85, 28.05], [-3.63, 1.75, 39.48], [-3.64, 4.71, 39.24], [-2.23, 3.72, 37.05], [-5.04, 2.73, 37.13], [-3.63, 1.74, 34.68], [-3.63, 4.71, 34.68], [-2.23, 3.72, 32.37], [-5.04, 2.75, 32.26], [-3.55, 1.88, 29.95], [-3.63, 4.89, 30.08], [-6.44, 3.73, 39.48], [-6.44, 0.75, 39.24], [-5.04, 5.7, 37.05], [-7.84, 4.71, 37.13], [-6.44, 3.72, 34.68], [-6.44, 0.75, 34.68], [-5.06, 5.71, 32.29], [-7.83, 4.69, 32.26], [-6.42, 3.74, 29.7], [-6.39, 0.77, 29.95], [-0.83, 5.71, 39.48], [-0.83, 2.73, 39.24], [-7.84, 1.74, 37.05], [-2.23, 0.75, 37.13], [-0.83, 5.71, 34.68], [-0.83, 2.73, 34.68], [-7.81, 1.74, 32.27], [-2.23, 0.76, 32.3], [-0.94, 5.59, 29.96], [-0.85, 2.56, 30.06]], "relaxed_positions_A": [[-4.2, 0.22, 6.6], [-4.21, 2.88, 6.67], [-2.1, 3.02, 8.51], [-2.1, 0.03, 8.44], [-4.2, 0.08, 10.82], [-4.2, 2.87, 10.84], [-2.1, 2.97, 12.84], [-2.1, 0.0, 12.84], [-4.2, 0.0, 14.94], [-4.2, 2.97, 14.94], [-2.1, 2.97, 17.04], [-2.1, 0.0, 17.04], [-4.2, 0.0, 19.14], [-4.2, 2.97, 19.14], [-2.1, 2.97, 21.24], [-2.1, 0.0, 21.24], [-4.14, 5.95, 23.38], [-4.21, 2.94, 23.46], [-2.11, 3.21, 25.68], [-2.12, 5.87, 25.33], [-4.66, 0.47, 27.48], [-4.18, 3.83, 28.0], [-8.41, 0.22, 6.6], [-0.0, 2.88, 6.67], [-6.31, 3.02, 8.51], [-6.3, 0.03, 8.44], [-0.0, 0.08, 10.82], [-8.4, 2.87, 10.84], [-6.3, 2.97, 12.84], [-6.3, 0.0, 12.84], [0.0, 0.0, 14.94], [0.0, 2.97, 14.94], [-6.3, 2.97, 17.04], [-6.3, 0.0, 17.04], [0.0, 0.0, 19.14], [0.0, 2.97, 19.14], [-6.3, 2.97, 21.24], [-6.3, 0.0, 21.24], [-0.1, 0.02, 23.4], [0.01, 2.96, 23.52], [-6.29, 3.08, 25.33], [-6.31, 5.79, 25.31], [-7.97, 1.03, 27.57], [-0.25, 3.71, 28.04], [-3.64, 1.76, 39.66], [-3.65, 4.72, 39.41], [-2.24, 3.74, 37.23], [-5.05, 2.75, 37.31], [-3.64, 1.76, 34.85], [-3.64, 4.73, 34.85], [-2.24, 3.74, 32.48], [-5.03, 2.77, 32.32], [-3.54, 1.94, 29.95], [-3.59, 5.02, 30.1], [-6.45, 3.74, 39.66], [-6.45, 0.76, 39.41], [-5.04, 5.72, 37.23], [-7.85, 4.73, 37.31], [-6.45, 3.74, 34.85], [-6.45, 0.76, 34.85], [-5.09, 5.72, 32.37], [-7.85, 4.7, 32.33], [-6.42, 3.78, 29.66], [-6.39, 0.8, 29.89], [-0.84, 5.72, 39.66], [-0.84, 2.74, 39.41], [-7.85, 1.75, 37.23], [-2.24, 0.76, 37.31], [-0.84, 5.72, 34.85], [-0.84, 2.75, 34.85], [-7.79, 1.76, 32.36], [-2.24, 0.77, 32.37], [-0.95, 5.56, 29.98], [-0.87, 2.48, 30.08]], "largest_force_eV_per_A": 0.027}, "notes_on_the_results": {"warnings": ["Spin–orbit coupling may close or invert PbS's gap, so its edges may be out by a few tenths of an eV.", "The Fermi level has reached r²SCAN's own conduction band, whose carriers hold it back, so the barriers are less sure. The edges are read just behind the relaxed atoms.", "The comparison with measurements had no search of the whole zone, and took every spin–orbit shift from r²SCAN, so it doesn't test how the edges of PbS are found here."], "why_null": "Values of electron_barrier_eV, hole_barrier_eV and interface_dipole_eV that aren't known to be sound are left out."}, "run_times": ["structure search with the learned potential PET-MAD and D3 (74 atoms): 101 s on 16 vCPUs (AMD EPYC).", "r²SCAN+rVV10 potentials and edges of a bulk crystal in our DFT code (2 atoms): 5 s on 16 vCPUs (AMD EPYC).", "HSE06 band edges of a bulk crystal in our DFT code (2 atoms): 8 s on 16 vCPUs (AMD EPYC).", "r²SCAN+rVV10 relaxation of a slab in our DFT code, 3 runs (30 to 74 atoms): 18 to 179 s each on 16 vCPUs (AMD EPYC).", "r²SCAN+rVV10 single point of a slab in our DFT code, 3 runs (30 to 74 atoms): 33 to 157 s each on 16 vCPUs (AMD EPYC, Intel Xeon).", "HSE06 band edges of PbS, at listed points and over the zone, in our DFT code (2 atoms): 9 s on 16 vCPUs (AMD EPYC).", "HSE06 band edges of PbS over the zone, without and with spin–orbit coupling, each started from r²SCAN, in our DFT code (2 atoms): 54 s on 16 vCPUs (Intel Xeon)."]}